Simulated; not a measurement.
{"series": "the Hf 4f line of Hf that is bonded to five O and one N at an interface, from that of the amorphous HfO₂ there, by the stack", "what_changes": "the stack, and the atom's own place and strain", "about": "These values are gathered from the members' own records, and the series may have further members that aren't given here. A pair of members is compared in the methods that have both. The methods disagree on it if two put it in opposite orders, each by more than any stated margin, and it's otherwise too close to tell if one is within that margin. Signs are counted likewise. A percentage is null where the mean size is within the margin. Agreement between methods doesn't show that they're right.", "quantities": [{"quantity": "its shift, in eV", "methods_and_checks": [{"for": ["Hf201 in a stack of HfO₂/nitrided SiO₂ on Si(001), 2.1 Å into the amorphous HfO₂ from interface 2", "Hf239 in a stack of HfO₂/nitrided SiO₂ on Si(001), 1.7 Å into the amorphous HfO₂ from interface 2"], "about": "XPS binding energies by ΔSCF in VASP 6.6.1, with plane waves to 420 eV and PAW potentials, in the screened hybrid HSE06, the meta-GGA r²SCAN and the GGA PBEsol, each self-consistent. A binding energy is the total energy with one core electron taken from one atom, less the ground state's, with the atoms held. The valence electrons relax about the hole. The hole is spherical and has no spin, and the other core electrons are frozen, so there are no multiplets, spin–orbit splittings, satellites or widths. The structures were relaxed beforehand in our DFT code's HSE06. The runs have the one k-point (¼, ¼, ¼). The electron leaves the cell, and the hole's periodic images are removed by this study's own solution of Komsa and Pasquarello's model, with the layers' calculated optical permittivities. That leaves a lone hole at its nearest interface, with the thick layer on each side going on for ever, and with any layer of under 8.5 Å between them as it is. No layer has free carriers. Each binding energy is calculated as a difference from the same line in a gas. A shift uses no measured value. The valence edge of Si is its bulk's, at the layer's middle in the clean stack, in each functional's own bands, and a crystal's includes spin–orbit coupling. Its distance from this cell's last filled level is our DFT code's, with r²SCAN's for PBEsol. A measurement from the Fermi level is higher by that level's height over the edge. Against measurements, this study's HSE06 values (r²SCAN's at metals) were off on average by 0.32 eV (28.4%) in 55 shifts of atoms at interfaces or defects (with the right sign in 50 of the 51 of 0.3 eV or more), 0.33 eV (12.1%) in 16 shifts between layers (with the right sign in 16 of the 16 of 0.3 eV or more) and 0.42 eV (42% of a typical shift of 1 eV) in 38 lines counted from another element's or from a metal's Fermi level. Our marks are 25% with nine right signs in ten for each of the first two groups, and 0.5 eV for the third. By those, the first misses. Without GeO₂'s values, whose miss led us to change Ge's PAW file, the first group was 0.29 eV (26.6%) off, and the first misses. 49 more measured values have no calculated one. A measured peak's assignment to a bonding is itself often inferred, and some were measured on another shell, as Ga's and Ge's 3d. As a test of the frozen core, HSE06's shifts between gas molecules were set against all-electron ΔSCF in PySCF: Hf 4f was, on average over 3 shifts, 0.29 eV (21%) too large. Each value is one atom's, in one small model, and atoms of one bonding differ by a few tenths of an eV in a glass. The core is frozen but for the hole."}, {"for": ["Hf250 in a stack of HfO₂ on GaN(0001), 1.1 Å into the amorphous HfO₂ from interface 2"], "about": "XPS binding energies by ΔSCF in VASP 6.6.1, with plane waves to 420 eV and PAW potentials, in the screened hybrid HSE06, the meta-GGA r²SCAN and the GGA PBEsol, each self-consistent. A binding energy is the total energy with one core electron taken from one atom, less the ground state's, with the atoms held. The valence electrons relax about the hole. The hole is spherical and has no spin, and the other core electrons are frozen, so there are no multiplets, spin–orbit splittings, satellites or widths. The structures were relaxed beforehand in our DFT code's HSE06. The runs have the one k-point (¼, ¼, ¼). The electron leaves the cell, and the hole's periodic images are removed by this study's own solution of Komsa and Pasquarello's model, with the layers' calculated optical permittivities. That leaves a lone hole at its nearest interface, with the thick layer on each side going on for ever, and with any layer of under 8.5 Å between them as it is. No layer has free carriers. Each binding energy is calculated as a difference from the same line in a gas. A shift uses no measured value. The valence edge of GaN is its bulk's, at the layer's middle in the clean stack, in each functional's own bands, and a crystal's includes spin–orbit coupling. Its distance from this cell's last filled level is our DFT code's, with r²SCAN's for PBEsol. A measurement from the Fermi level is higher by that level's height over the edge. Against measurements, this study's HSE06 values (r²SCAN's at metals) were off on average by 0.32 eV (28.4%) in 55 shifts of atoms at interfaces or defects (with the right sign in 50 of the 51 of 0.3 eV or more), 0.33 eV (12.1%) in 16 shifts between layers (with the right sign in 16 of the 16 of 0.3 eV or more) and 0.42 eV (42% of a typical shift of 1 eV) in 38 lines counted from another element's or from a metal's Fermi level. Our marks are 25% with nine right signs in ten for each of the first two groups, and 0.5 eV for the third. By those, the first misses. Without GeO₂'s values, whose miss led us to change Ge's PAW file, the first group was 0.29 eV (26.6%) off, and the first misses. 49 more measured values have no calculated one. A measured peak's assignment to a bonding is itself often inferred, and some were measured on another shell, as Ga's and Ge's 3d. As a test of the frozen core, HSE06's shifts between gas molecules were set against all-electron ΔSCF in PySCF: Hf 4f was, on average over 3 shifts, 0.29 eV (21%) too large. Each value is one atom's, in one small model, and atoms of one bonding differ by a few tenths of an eV in a glass. The core is frozen but for the hole."}], "members": [{"member": "Hf201 in a stack of HfO₂/nitrided SiO₂ on Si(001), 2.1 Å into the amorphous HfO₂ from interface 2", "HSE06": -0.56, "r²SCAN": -0.51, "PBEsol": -0.47}, {"member": "Hf239 in a stack of HfO₂/nitrided SiO₂ on Si(001), 1.7 Å into the amorphous HfO₂ from interface 2", "HSE06": -0.11, "r²SCAN": -0.08, "PBEsol": -0.07}, {"member": "Hf250 in a stack of HfO₂ on GaN(0001), 1.1 Å into the amorphous HfO₂ from interface 2", "HSE06": -0.2, "r²SCAN": -0.2, "PBEsol": -0.19}], "agreement": {"margin": 0.1, "all methods": {"on_each_member's_sign": {"agree": 2, "disagree": 0, "too_close_to_tell": 1}, "on_each_pair's_order": {"agree": 2, "disagree": 0, "too_close_to_tell": 1}}, "r²SCAN against HSE06": {"on_each_member's_sign": {"agree": 2, "disagree": 0, "too_close_to_tell": 1}, "on_each_pair's_order": {"agree": 2, "disagree": 0, "too_close_to_tell": 1}, "mean_difference": 0.0267, "mean_absolute_difference_as_percent_of_the_mean_size": 9.2, "mean_absolute_difference_in_changes_between_members_as_percent_of_their_mean_size": 11.1}, "PBEsol against HSE06": {"on_each_member's_sign": {"agree": 2, "disagree": 0, "too_close_to_tell": 1}, "on_each_pair's_order": {"agree": 2, "disagree": 0, "too_close_to_tell": 1}, "mean_difference": 0.0467, "mean_absolute_difference_as_percent_of_the_mean_size": 16.1, "mean_absolute_difference_in_changes_between_members_as_percent_of_their_mean_size": 17.8}}}]}